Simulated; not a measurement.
{"subject": "Segregation of Hf to the Σ17 (410)[001] symmetric tilt boundary of Cu (fcc)", "series": ["Guests at the Σ17 (410)[001] symmetric tilt boundary of Cu (fcc), in which the guest changes", "Hf at the grain boundaries of Cu (fcc), in which the boundary changes", "Hf at the Σ17 (410)[001] symmetric tilt boundary of fcc metals, in which the host changes"], "method": "Plane-wave PAW r²SCAN, at a cutoff of 450 eV, with no spin–orbit coupling, zero-point energy or entropy. The periodic cell has 162 sites and one guest for every 0.79 nm² of the boundary, 9.1 Å from its images. Its size is fixed, and its second boundary, whose atoms are held, is 12.0 Å away. The learned potential PET-MAD proposed forms at the boundary from 24 starts. r²SCAN relaxed 7 of those forms, mostly the likeliest to be lowest. The perfect crystal, in a cell of 108 sites, was searched likewise. The starts had the guest both on sites and in holes, and an atom that it replaces goes to the perfect crystal. A guest beside a vacancy wasn't tried, and a large one may lie lower there. Relaxations ran to 0.015 eV/Å, looser than the program's default, on 4 k-points with a Gaussian smearing of 0.25 eV. Each energy is a single point on 32 k-points, at a smearing of 0.15 eV, with a search for lower electronic states, extrapolated to no smearing. In those the program solves a few k-points and interpolates to the rest, which isn't its default, and the search's trials take a coarser mesh. The other cells' meshes are about as dense. The other methods are such single points on r²SCAN's lowest structures, scaled to their own volume of Cu: PBEsol (360 eV, lengths × 0.9964) and RPBE (360 eV, lengths × 1.0269). Neighbours are an element's atoms up to 1.25 times as far as its nearest. A segregation energy is a form's energy less that of the guest's lowest form in the perfect crystal, so a negative one means that the boundary binds it. Whether the guest would dissolve or precipitate isn't tested.", "known_errors": "In our tests on 14 cases in metals, twice the area moved the lowest segregation energy by 0.04 eV on average (6% of the mean size, and at most 0.20 eV), and the change in the work of separation by 0.05 eV on average (5% of the mean size, and at most 0.39 eV). Harder searches on other potentials found a form over 0.05 eV lower, in the bulk or at the boundary, in none of 40 random cases, and on the faces in 1 of 40.", "lab_check": "This sort missed its lab check, of segregation energies in metals. Differences between guests' enthalpies in one metal were off by 0.43 eV, or 139% of their measured size. The median of three of our higher-energy boundaries stood for a polycrystal. Ours is the lowest site's energy at 0 K, while a measurement is made hot, and averages over many sites.", "clean_boundary": {"method": "r²SCAN", "crystal": "fcc", "sigma": 17, "disorientation_deg": 28.07, "energy_J_m2": 0.984, "excess_volume_A": 0.25, "work_of_separation_J_m2": 2.79, "roomiest_hole_radius_A": 2.03, "roomiest_hole_radius_in_the_bulk_A": 1.79, "repeat_in_coincidence_cells": 1, "found_by": "A search of 1,750 trials on interatomic potentials, ranked by the learned PET-MAD, varied the grains' slide, the boundary's number of atoms and its repeat, at the crystal's composition. r²SCAN relaxed the lowest candidates, and this is the lowest of those that ended soundly, or the simplest that ties with it."}, "in_the_perfect_crystal": [{"form": "in place of Cu", "r²SCAN": {"site_without_the_guest": {"neighbours": "12 Cu at a mean 2.53 Å", "Voronoi_volume_A3": 11.4}, "guest_to_neighbours_A": {"Cu": [2.62, 2.62, 2.62, 2.62, 2.62, 2.62, 2.62, 2.62, 2.62, 2.62, 2.62, 2.62]}, "guest_Voronoi_volume_A3": 12.7, "largest_move_of_the_host_A": 0.09, "guest_Bader_charge_e": 1.55}}], "at_the_boundary": [{"form": "in place of Cu, on the plane (the roomiest site)", "such_places_per_nm2": 3.79, "r²SCAN": {"site_without_the_guest": {"neighbours": "14 Cu at a mean 2.78 Å", "Voronoi_volume_A3": 14.5}, "guest_to_neighbours_A": {"Cu": [2.7, 2.7, 2.72, 2.73, 2.73, 2.73, 2.88, 2.88, 2.92, 2.92, 2.92, 2.93, 2.93, 2.93]}, "guest_Voronoi_volume_A3": 15.5, "largest_move_of_the_host_A": 0.12, "guest_Bader_charge_e": 1.7, "segregation_energy_eV": -1.56}}, {"form": "on a site of Cu, whose atom it has pushed into a hole, on the plane", "such_places_per_nm2": 3.79, "r²SCAN": {"site_without_the_guest": {"neighbours": "14 Cu at a mean 2.78 Å", "Voronoi_volume_A3": 14.5}, "guest_off_that_site_A": 0.33, "guest_to_neighbours_A": {"Cu": [2.41, 2.56, 2.56, 2.73, 2.73, 2.88, 2.88, 2.88, 2.88, 2.97, 2.97, 2.97, 2.97]}, "guest_Voronoi_volume_A3": 14.6, "largest_move_of_the_host_but_for_the_pushed_atom_A": 0.28, "guest_Bader_charge_e": 1.66, "segregation_energy_eV": -0.7}}, {"form": "in place of Cu, on the plane", "such_places_per_nm2": 3.79, "r²SCAN": {"site_without_the_guest": {"neighbours": "12 Cu at a mean 2.58 Å", "Voronoi_volume_A3": 12.3}, "guest_to_neighbours_A": {"Cu": [2.62, 2.66, 2.71, 2.71, 2.71, 2.71, 2.72, 2.72, 2.74, 2.74, 2.8, 2.85, 3.17]}, "guest_Voronoi_volume_A3": 14.4, "largest_move_of_the_host_A": 0.4, "guest_Bader_charge_e": 1.61, "segregation_energy_eV": -0.61}}, {"form": "in place of Cu, 2.7 Å from the plane", "such_places_per_nm2": 7.59, "r²SCAN": {"site_without_the_guest": {"neighbours": "12 Cu at a mean 2.55 Å", "Voronoi_volume_A3": 11.6}, "guest_to_neighbours_A": {"Cu": [2.58, 2.59, 2.6, 2.6, 2.61, 2.62, 2.69, 2.69, 2.73, 2.73, 2.77, 2.88, 3.09]}, "guest_Voronoi_volume_A3": 13.4, "largest_move_of_the_host_A": 0.31, "guest_Bader_charge_e": 1.56, "segregation_energy_eV": -0.3}}, {"form": "in place of Cu, 1.5 Å from the plane", "such_places_per_nm2": 7.59, "r²SCAN": {"site_without_the_guest": {"neighbours": "11 Cu at a mean 2.51 Å", "Voronoi_volume_A3": 11.8}, "guest_off_that_site_A": 0.37, "guest_to_neighbours_A": {"Cu": [2.51, 2.51, 2.58, 2.64, 2.65, 2.7, 2.7, 2.76, 2.78, 2.79, 2.8, 2.81, 3.12]}, "guest_Voronoi_volume_A3": 13.7, "largest_move_of_the_host_A": 0.31, "guest_Bader_charge_e": 1.63, "segregation_energy_eV": -0.29}}, {"form": "in place of Cu, 2.2 Å from the plane", "such_places_per_nm2": 7.59, "r²SCAN": {"site_without_the_guest": {"neighbours": "12 Cu at a mean 2.58 Å", "Voronoi_volume_A3": 11.9}, "guest_to_neighbours_A": {"Cu": [2.49, 2.56, 2.56, 2.62, 2.64, 2.64, 2.67, 2.7, 2.7, 2.75, 2.9, 2.9]}, "guest_Voronoi_volume_A3": 13.5, "largest_move_of_the_host_A": 0.17, "guest_Bader_charge_e": 1.55, "segregation_energy_eV": -0.23}}, {"form": "in place of Cu, on the plane (the tightest site)", "such_places_per_nm2": 3.79, "r²SCAN": {"site_without_the_guest": {"neighbours": "10 Cu at a mean 2.42 Å", "Voronoi_volume_A3": 10.8}, "guest_to_neighbours_A": {"Cu": [2.52, 2.52, 2.53, 2.53, 2.53, 2.54, 2.54, 2.54, 2.67, 2.67]}, "guest_Voronoi_volume_A3": 12.8, "largest_move_of_the_host_A": 0.21, "guest_Bader_charge_e": 1.47, "segregation_energy_eV": 0.83}}], "lowest_form": {"segregation_energy_eV": {"r²SCAN": -1.56, "PBEsol": -1.57, "RPBE": -1.27}, "agreement": "The methods agree on the sign. In r²SCAN, PBEsol and RPBE the boundary binds the guest. They span 0.30 eV, or 19% of the largest."}, "cohesion": {"method": "The cell is parted at the weakest cut that was found for the clean boundary (others may be as weak) by 13 Å of vacuum, with a dipole correction, and relaxed. The change in the work of separation is the guest's energy on the faces less that in its lowest form at the boundary (Rice and Wang's measure), so a positive one strengthens it and a negative one embrittles it. This is ideal brittle parting, with no plasticity, and it matters only as far as the guest gathers there. r²SCAN relaxed 4 of the potential's forms on the faces.", "lab_check": "This sort passed its lab check, of the sign of a guest's effect on cohesion in metals. Most of those measurements are loose, and the size of the change is unchecked.", "with_the_guest_in_its_lowest_form_on_or_just_under_either_face": {"form": "in place of Cu, 1.9 Å beneath the outermost plane of a face", "r²SCAN": {"site_without_the_guest": {"neighbours": "12 Cu at a mean 2.51 Å", "Voronoi_volume_A3": 11.2}, "guest_to_neighbours_A": {"Cu": [2.5, 2.58, 2.61, 2.62, 2.62, 2.63, 2.63, 2.65, 2.65, 2.65, 2.65, 2.66]}, "guest_Voronoi_volume_A3": 12.7, "largest_move_of_the_host_A": 0.26, "guest_Bader_charge_e": 1.56, "change_in_work_function_eV": -0.08, "segregation_energy_eV": -0.32}, "change_in_work_of_separation_eV_per_guest": {"r²SCAN": 1.24, "PBEsol": 1.25, "RPBE": 0.97}, "at_this_coverage": {"r²SCAN": {"J_m2": 0.25, "percent_of_the_clean_work": 9.0}}, "agreement": "The methods agree on the sign. In r²SCAN, PBEsol and RPBE it raises the work of separation of the boundary. They span 0.28 eV, or 22% of the largest."}, "with_the_guest_left_where_that_cut_finds_it": {"form": "in place of Cu, 0.4 Å beneath the outermost plane of a face, though open to the vacuum", "r²SCAN": {"site_without_the_guest": {"neighbours": "8 Cu at a mean 2.50 Å"}, "guest_off_that_site_A": 0.36, "guest_to_neighbours_A": {"Cu": [2.63, 2.64, 2.66, 2.66, 2.7, 2.72, 2.73, 2.73]}, "largest_move_of_the_host_A": 0.21, "guest_Bader_charge_e": 1.5, "change_in_work_function_eV": -0.19, "segregation_energy_eV": -0.18}, "change_in_work_of_separation_eV_per_guest": {"r²SCAN": 1.38, "PBEsol": 1.39, "RPBE": 1.41}, "at_this_coverage": {"r²SCAN": {"J_m2": 0.28, "percent_of_the_clean_work": 10.0}}, "agreement": "The methods agree on the sign. In r²SCAN, PBEsol and RPBE it raises the work of this parting, which isn't the easiest. They span 0.03 eV, or 2% of the largest."}}, "structure": {"about": "The lowest form at the boundary, relaxed in r²SCAN, in Å, from the guest outwards. The boundary is normal to z.", "cell": [[5.363, -7.371, 0.0], [5.363, 7.371, 0.0], [0.0, 0.0, 23.923]], "atoms": "Hf 0.00 0.00 0.00; Cu -1.86 -1.96 0.01; Cu 1.86 -1.96 0.00; Cu 1.89 1.57 -1.17; Cu -1.90 1.57 -1.17; Cu 1.89 1.57 1.18; Cu -1.89 1.57 1.18; Cu 0.00 -2.19 -1.86; Cu 0.00 -2.20 1.86; Cu -1.83 -0.60 -2.19; Cu 1.83 -0.60 -2.19; Cu 0.00 1.09 -2.71; Cu -1.83 -0.60 2.20; Cu 1.83 -0.60 2.20; Cu 0.00 1.09 2.72; Cu -3.57 -0.06 0.02; Cu 3.58 -0.05 -0.01; Cu 0.00 3.27 -1.53; Cu 0.00 3.28 1.54; Cu 0.00 -3.68 0.00; Cu -1.77 3.65 0.00; Cu 1.78 3.65 0.00; Cu 0.00 -1.01 -4.02; Cu 0.00 -1.01 4.03; Cu -3.60 -2.24 -1.87; Cu 3.60 -2.24 -1.87; Cu -3.60 -2.24 1.87; Cu 3.60 -2.24 1.87; Cu 1.77 -4.03 -1.55; Cu -1.77 -4.03 -1.55; Cu -1.77 -4.03 1.56; Cu 1.77 -4.03 1.56; Cu 3.61 1.11 -2.78; Cu -3.61 1.11 -2.79; Cu -3.61 1.11 2.79; Cu 3.61 1.12 2.79; Cu -1.79 2.92 -3.23; Cu 1.79 2.92 -3.22; Cu 1.79 2.92 3.23; Cu -1.79 2.92 3.23; Cu 1.79 0.70 -4.44; Cu -1.79 0.70 -4.44; Cu -1.79 0.71 4.44; Cu 1.79 0.71 4.45; Cu -1.79 -2.70 -3.63; Cu 1.79 -2.70 -3.63; Cu -1.79 -2.70 3.63; Cu 1.79 -2.70 3.63; Cu 0.00 5.47 0.00; Cu 0.00 2.45 -4.90; Cu 0.00 2.46 4.91; Cu 0.00 -4.45 -3.23; Cu 3.59 -1.01 -4.04; Cu -3.59 -1.02 -4.04; Cu 0.00 -4.45 3.23; Cu 3.59 -1.02 4.05; Cu -3.59 -1.02 4.05; Cu 0.00 4.65 -3.62; Cu 0.00 4.65 3.63; Cu 0.01 -5.83 -1.15; Cu 0.00 -5.83 1.16; Cu 0.00 0.29 -6.18; Cu 0.00 0.29 6.19; Cu 1.78 -1.43 -5.78; Cu -1.79 -1.43 -5.78; Cu 0.00 -3.15 -5.36; Cu 1.78 -1.43 5.79; Cu -1.79 -1.43 5.79; Cu 0.00 -3.15 5.37; Cu 1.78 4.21 -5.36; Cu -1.79 4.21 -5.36; Cu 1.78 4.21 5.37; Cu -1.79 4.21 5.37; Cu 0.00 6.77 -2.20; Cu 0.00 6.77 2.20; Cu 1.78 2.01 -6.61; Cu -1.79 2.01 -6.61; Cu 1.78 2.02 6.62; Cu -1.79 2.02 6.62; Cu 3.57 0.29 -6.19; Cu -3.58 0.29 -6.19; Cu 3.57 0.29 6.20; Cu -3.58 0.29 6.20; Cu -1.79 -4.91 -4.91; Cu 1.79 -4.91 -4.91; Cu 1.78 -4.91 4.92; Cu -1.79 -4.90 4.92; Cu -0.01 -1.85 -7.53; Cu -0.01 -1.85 7.54; Cu -0.01 3.76 -7.07; Cu -0.01 3.76 7.08; Cu 0.00 -6.67 -4.47; Cu 0.00 -6.67 4.48; Cu 1.78 -0.14 -7.94; Cu 1.78 -3.60 -7.07; Cu -1.79 -3.60 -7.07; Cu -1.79 -0.14 -7.94; Cu 1.78 -3.60 7.08; Cu 1.78 -0.14 7.95; Cu -1.79 -3.60 7.08; Cu -1.79 -0.14 7.95; Cu 0.00 5.93 -5.80; Cu 0.00 5.93 5.81; Cu -0.01 1.56 -8.35; Cu -0.01 1.56 8.35; Cu 0.00 -5.35 -6.62; Cu 0.00 -5.35 6.63; Cu 3.57 -1.85 -7.53; Cu -3.58 -1.85 -7.53; Cu 3.57 -1.85 7.54; Cu -3.58 -1.85 7.54; Cu 3.57 1.56 -8.35; Cu -3.58 1.56 -8.35; Cu 3.57 1.57 8.36; Cu -3.58 1.57 8.36; Cu 1.78 3.31 -8.76; Cu -1.79 3.31 -8.76; Cu 1.78 3.31 8.77; Cu -1.79 3.31 8.77; Cu -0.01 -4.06 -8.76; Cu -0.01 -4.06 8.77; Cu 1.78 -2.25 -9.23; Cu -1.79 -2.25 -9.23; Cu 1.78 -2.25 9.24; Cu -1.79 -2.25 9.24; Cu -0.01 -0.54 -9.77; Cu -0.01 -0.54 9.78; Cu 1.78 1.07 -10.11; Cu -1.80 1.07 -10.11; Cu 1.78 1.07 10.12; Cu -1.80 1.07 10.12; Cu 3.57 -0.55 -9.77; Cu -3.58 -0.55 -9.77; Cu 3.57 -0.54 9.77; Cu -3.58 -0.54 9.77; Cu -0.01 5.12 -9.23; Cu -0.01 5.13 9.24; Cu -0.01 7.24 -7.94; Cu -0.01 7.24 7.95; Cu -0.01 2.91 -10.43; Cu -0.01 2.91 10.44; Cu -0.01 -2.68 -10.80; Cu -0.01 -2.68 10.81; Cu 1.78 -4.46 -10.43; Cu -1.80 -4.46 -10.43; Cu 1.78 -4.46 10.44; Cu -1.80 -4.46 10.44; Cu -0.01 -6.30 -10.11; Cu 1.78 4.69 -10.80; Cu -1.80 4.69 -10.80; Cu -0.01 -6.30 10.12; Cu 1.78 4.69 10.81; Cu -1.80 4.69 10.81; Cu -0.01 0.75 -11.96; Cu 1.78 -1.10 -11.96; Cu -1.80 -1.10 -11.96; Cu 1.78 2.55 -11.96; Cu -1.80 2.55 -11.96; Cu 3.57 0.75 -11.96; Cu -3.58 0.75 -11.96; Cu -0.01 -4.82 -11.96; Cu -0.01 6.27 -11.96"}, "run_times": ["relaxations with the learned potential PET-MAD, which propose the guest's sites, 3 runs (108 to 162 atoms): 145 to 238 s each on 16 vCPUs (AMD EPYC).", "r²SCAN relaxation, 13 runs (108 to 163 atoms): 95 to 641 s each on 8 vCPUs (AMD EPYC, Intel Xeon).", "r²SCAN single point, with a search for lower electronic states, in the DFT code, 9 runs (108 to 163 atoms): 354 to 3,772 s each on 16 vCPUs (AMD EPYC, Intel Xeon, Intel Xeon 6975P-C).", "PBEsol stresses of the perfect crystal, for its lattice, in the DFT code (1 atoms): 4 s on 16 vCPUs (AMD EPYC).", "PBEsol single point, with a search for lower electronic states, in the DFT code, 2 runs (108 atoms): 319 to 336 s each on 8 vCPUs (AMD EPYC).", "RPBE stresses of the perfect crystal, for its lattice, in the DFT code (1 atoms): 5 s on 16 vCPUs (AMD EPYC).", "RPBE single point, with a search for lower electronic states, in the DFT code, 2 runs (108 atoms): 373 to 466 s each on 8 vCPUs (AMD EPYC).", "r²SCAN single point, with a search for lower electronic states, in the DFT code, 2 runs (162 atoms): 61 to 83 s each on one H200.", "PBEsol single point, with a search for lower electronic states, in the DFT code, 3 runs (162 atoms): 30 to 47 s each on one H100.", "PBEsol single point, with a search for lower electronic states, in the DFT code (162 atoms): 546 s on 16 vCPUs (AMD EPYC).", "RPBE single point, with a search for lower electronic states, in the DFT code, 3 runs (162 atoms): 33 to 36 s each on one H100.", "RPBE single point, with a search for lower electronic states, in the DFT code (162 atoms): 647 s on 16 vCPUs (Intel Xeon).", "r²SCAN relaxation (162 atoms): 13 s on one H200.", "r²SCAN relaxation, 4 runs (162 atoms): 259 to 391 s each on 16 vCPUs (AMD EPYC 9755, Intel Xeon 6975P-C).", "r²SCAN relaxation (162 atoms): 16 s on one H100.", "r²SCAN single point, with a search for lower electronic states, in the DFT code, 3 runs (162 atoms): 76 to 82 s each on one H100.", "PBEsol single point, with a search for lower electronic states, in the DFT code (162 atoms): 30 s on one H200.", "RPBE single point, with a search for lower electronic states, in the DFT code (162 atoms): 32 s on one H200."]}